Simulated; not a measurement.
{"property": "how strain changes a point defect's energies", "host": "orthorhombic Si2N2O", "formula": "Si2N2O", "defect": "Ge on a site of Si", "symbol": "Ge_Si", "method": "Plane-wave PAW DFT, in a supercell of 160 sites with one k-point away from Γ, Gaussian smearing of 0.01 eV and no symmetry, at 0 K and without vibrations, dispersion or spin–orbit coupling. Each charge starts from its own lowest site, structure and spin, which a search of many sites, rebonded shapes and random moves had found in r²SCAN and HSE06, without strain. HSE06 relaxed the atoms to 0.005 eV/Å without strain, and to 0.01 at each strain of the series. DD-r²SCAN and r²SCAN each moved the atoms again, without strain. Each method has its own lattice and elastic constants, and its cutoff's middle is 510 eV in HSE06, 570 eV in DD-r²SCAN and 570 eV in r²SCAN. DD-r²SCAN is a dielectric-dependent global hybrid on r²SCAN, whose 31.1% of exact exchange is the inverse of r²SCAN's optical permittivity. Each relaxed cell was searched for lower electronic states. A strained one starts from the unstrained structure and magnetic order, so another form may come lower under strain. Dipoles come from the stress less the perfect supercell's, averaged over the defect's own symmetry.", "known_error": "Against measurements, and as a share of their mean size, HSE06 missed the volumes of 12 dopants in Si, Ge, GaAs and diamond by 20% on average, the pressure shifts of 16 levels in Si, Ge, GaAs and InP by 19%, and the traceless dipoles of 6 defects in Si and diamond by 26%, with every clear sign right. Most of those levels' shifts are largely the band's own. No other host was checked, and so no oxide or nitride.", "definitions": "Strain and stress are positive in tension. The conventional cell's a lies along x and its b in the plane of x and y, and tensors are listed as xx, yy, zz, yz, xz and xy. The elastic dipole is minus the formation energy's slope in the strain, with the atoms' chemical potentials fixed. The relaxation volume is that energy's slope in the pressure, where 1 Å³ is 6.24 meV/GPa. It's the crystal's change of volume at a fixed number of sites. An atom's listed neighbours are only its nearest, and may leave out bonds that are over about a tenth longer. Under biaxial strain the crystal is a film on the named plane with a free face, and under uniaxial stress a bar along the named direction with free sides, both by linear elasticity. The values hold only for the printed form and its copies under the host's symmetry. Any form on an unlike site or along an unlike bond wasn't strained, though it can lie close in energy and have slopes of the other sign.", "notes": ["By the search it can also take the charge -2, at which it wasn't strained."], "host_crystal": {"space_group": "Cmc2_1", "a_b_c_Å": {"HSE06": [8.887, 5.506, 4.857], "DD-r²SCAN": [8.832, 5.474, 4.829], "r²SCAN": [8.885, 5.501, 4.856]}, "volume_per_atom_Å3": {"HSE06": 11.88, "DD-r²SCAN": 11.67, "r²SCAN": 11.87}, "bulk_modulus_GPa": {"HSE06": 143, "DD-r²SCAN": 147, "r²SCAN": 134}, "elastic_constants_in_HSE06_GPa": {"C11": 337, "C12": 91, "C13": 59, "C22": 260, "C23": 39, "C33": 337, "C44": 143, "C55": 64, "C66": 80}, "band_gap_eV": {"HSE06": 6.59, "DD-r²SCAN": 8.2, "r²SCAN": 5.63}, "gap_under_pressure_meV_per_GPa": {"HSE06": 57.8, "DD-r²SCAN": 63.2, "r²SCAN": 66.4}}, "states": [{"charge": 0, "net_spin_μB": 0, "structure_in_HSE06": {"point_group_within_0.1_Å": "1", "in_words": "One Ge has 1 O at 1.74 Å and 3 N at 1.80 to 1.81 Å, and lies on a site of Si, which in the perfect crystal has 4 neighbours at a mean 1.70 Å.", "nearest_atoms_Å": ["Ge 0.00 0.00 0.00", "O 1.66 0.42 -0.32", "N -0.37 -0.16 1.76", "N -1.00 1.28 -0.80", "N -0.37 -1.59 -0.79"]}, "Bader_charges_and_volumes_in_HSE06": "Ge +2.36 e and 7.8 Å³; the perfect host's N -2.39 e and 17.4 Å³; the perfect host's O -1.69 e and 17.7 Å³; the perfect host's Si +3.24 e and 3.0 Å³", "elastic_dipole_eV": {"HSE06": [4.4, 3.3, 4.1, -0.5, -0.3, -0.1], "DD-r²SCAN": [4.5, 3.3, 4.1, -0.5, -0.3, -0.1], "r²SCAN": [4.1, 3.0, 4.0, -0.5, -0.3, -0.1]}, "relaxation_volume_Å3": {"HSE06": 4.3, "DD-r²SCAN": 4.2, "r²SCAN": 4.3}, "slopes_of_the_formation_energy": {"meV_per_%_of_biaxial_strain": {"(0 0 1)": {"HSE06": -65, "DD-r²SCAN": -66, "r²SCAN": -61}}, "meV_per_%_of_strain_under_uniaxial_stress": {"[1 0 0]": {"HSE06": -28, "DD-r²SCAN": -29, "r²SCAN": -27}}}}], "agreement_of_the_methods": "Each of the defect's volumes and slopes has 3 methods. Of the 3 that aren't close to zero, they agree on every sign, and their range is a median 6% of the largest size.", "series_in_HSE06": {"hydrostatic_pressure": {"volume_change_%": [-1.5, 0.0, 1.5], "pressure_GPa": [2.08, 0.0, -2.21], "band_gap_eV": [6.716, 6.587, 6.467], "charge_0": {"change_in_formation_energy_meV": [55, 0, -62], "mean_distance_from_Ge_to_its_1_nearest_O_Å": [1.74, 1.742, 1.744]}}, "biaxial_strain_on_(0 0 1)": {"strain_%": [-2.0, -1.0, 0.0, 1.0, 2.0], "stress_GPa": [-6.86, -3.59, 0.0, 3.87, 7.85], "volume_change_per_unit_strain": 1.71, "band_gap_eV": [6.892, 6.735, 6.587, 6.447, 6.306], "charge_0": {"change_in_formation_energy_meV": [101, 58, 0, -75, -163], "mean_distance_from_Ge_to_its_1_nearest_O_Å": [1.734, 1.737, 1.742, 1.747, 1.754]}}, "uniaxial_stress_along_[1 0 0]": {"strain_%": [-1.0, 0.0, 1.0], "stress_GPa": [-2.97, 0.0, 3.0], "volume_change_per_unit_strain": 0.53, "band_gap_eV": [6.659, 6.587, 6.501], "charge_0": {"change_in_formation_energy_meV": [26, 0, -30], "mean_distance_from_Ge_to_its_1_nearest_O_Å": [1.738, 1.742, 1.746]}}}, "run_times": ["HSE06 relaxation and search for lower states of the perfect supercell, in the DFT code (160 atoms): 24 s on one H200.", "HSE06 relaxation and search for lower states, in the DFT code (160 atoms): 822 s on 8 vCPUs (AMD EPYC).", "HSE06 relaxations and searches for lower states under strain of the perfect supercell, in the DFT code, 3 runs (160 atoms): 44 to 80 s each on one H200.", "HSE06 relaxations and searches for lower states under strain, in the DFT code (160 atoms): 13,262 s on 8 vCPUs (Intel Xeon).", "DD-r²SCAN relaxation and search for lower states of the perfect supercell, in the DFT code (160 atoms): 47 s on one H200.", "DD-r²SCAN relaxation and search for lower states, in the DFT code (160 atoms): 1,847 s on 16 vCPUs (Intel Xeon).", "r²SCAN relaxation and search for lower states of the perfect supercell, in the DFT code (160 atoms): 101 s on 8 vCPUs (AMD EPYC).", "r²SCAN relaxation and search for lower states, in the DFT code (160 atoms): 322 s on 8 vCPUs (Intel Xeon)."]}